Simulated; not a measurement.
{"property": "energy of slip along a plane", "host": "HfN", "host_structure": "rock-salt", "slip": "slip by 1/2[1 1 0] on (0 0 1)", "series": ["The slip by 1/2[1 1 0] on (0 0 1) in rock-salt crystals", "Slip in rock-salt HfN"], "definition": "It's the generalised stacking-fault energy: the excess over the perfect crystal, for each unit of area, as the crystal above a plane slips on that below. Its highest value is the unstable fault energy, and isn't a dislocation's Peierls barrier. On the straight path the atoms and the cell relax only along the normal. Its second half mirrors its first. On the free path they also relax sideways, at right angles to the vector. No atom relaxes along the vector, and the plane keeps its smallest cell, so a lower route may exist.", "method": "r²SCAN, with plane waves and PAW, in a leaning periodic cell of 20 atoms with no vacuum, and one slip plane in its 23 Å. The learned potential PET-MAD mapped 121 shifts, up to 1.1 Å to either side of the straight path. Its lowest route gave the free path's starts. The plane waves faded out smoothly about a cutoff of 510 eV, with Gaussian smearing of 0.2 eV, and energies are taken to zero width. It was relaxed on 10×10×1 k-points, and its energy is on 18×18×2 (generalised). The DFT code's search for lower electronic states ran on each final structure, and included magnetic ones. PBEsol, RPBE and LDA repeated the highest points as single points on r²SCAN's structures, at 480, 480 and 480 eV. The structures were scaled by 0.995 for PBEsol, 1.011 for RPBE and 0.988 for LDA, which brings the pure host to that functional's own volume. There is no spin–orbit coupling, and no vibration or temperature. Neighbours are listed out to 2.76 Å, or to 1.22 times the nearest one's distance if that is more.", "known_errors": "The energy of slip hasn't been checked against measurements. Cells half as long again moved six curves' tops by 0.3% on average. A search on a wider grid, with about four times the points, found no lower unbroken path for any of 20 curves drawn at random.", "geometry_r2SCAN": {"vector_in_the_printed_cells_ang": [0.0, 3.2, 0.0], "its_length_ang": 3.2, "gap_between_the_atomic_planes_ang": 2.263}, "straight_path": {"highest_energy_mJ_per_m2": {"r2SCAN": 2548, "PBEsol": 2573, "RPBE": 2154, "LDA": 2755}, "agreement": "The methods agree on the sign. They span 601, or 24% of their mean size.", "its_share_of_the_vector": 0.5, "steepest_slope_r2SCAN_GPa": 31.93, "curve_r2SCAN": {"share_of_the_vector": [0.083, 0.167, 0.25, 0.333, 0.417, 0.5], "energy_mJ_per_m2": [230, 867, 1703, 2323, 2511, 2548], "restoring_stress_GPa": [16.97, 29.76, 31.07, 15.74, 4.02, 0.0], "expansion_along_the_normal_ang": [0.01, 0.04, 0.12, 0.34, 0.57, 0.64], "shortest_distance_across_the_plane_ang": ["N–Hf 2.29", "N–Hf 2.37", "Hf–N 2.55", "N–Hf 2.87", "Hf–N 3.20", "N–N 3.32"]}, "at_the_highest_point_r2SCAN": {"on_the_coarser_mesh_mJ_per_m2": 2566, "nearest_inequivalent_atoms": [{"element": "Hf", "height_ang": -1.55, "neighbours_ang": "1 N at 2.183, 4 N at 2.264", "bader_charge_e": 1.98}, {"element": "N", "height_ang": -1.49, "neighbours_ang": "4 Hf at 2.264, 1 Hf at 2.273", "bader_charge_e": -1.94}, {"element": "N", "height_ang": 1.42, "neighbours_ang": "4 Hf at 2.264, 1 Hf at 2.273", "bader_charge_e": -1.94}, {"element": "Hf", "height_ang": 1.49, "neighbours_ang": "1 N at 2.183, 4 N at 2.264", "bader_charge_e": 1.97}, {"element": "N", "height_ang": 3.67, "neighbours_ang": "1 Hf at 2.183, 4 Hf at 2.263, 1 Hf at 2.277", "bader_charge_e": -2.01}, {"element": "Hf", "height_ang": 3.69, "neighbours_ang": "4 N at 2.263, 2 N at 2.273", "bader_charge_e": 1.98}], "cell_ang": [[3.2, 0.0, 0.0], [0.0, 3.2, 0.0], [0.0, -1.6, 23.265]], "atoms_ang": ["Hf 1.600 1.600 0.928", "N 0.000 0.000 0.896", "Hf 0.000 0.000 3.161", "N 1.600 1.600 3.194", "Hf 1.600 1.600 5.439", "N 0.000 0.000 5.418", "Hf 0.000 0.000 7.691", "N 1.600 1.600 7.716", "Hf 1.600 1.600 9.899", "N 0.000 0.000 9.964", "Hf 0.000 1.600 12.937", "N 1.600 0.000 12.872", "Hf 1.600 0.000 15.145", "N 0.000 1.600 15.120", "Hf 0.000 1.600 17.397", "N 1.600 0.000 17.418", "Hf 1.600 0.000 19.675", "N 0.000 1.600 19.642", "Hf 0.000 1.600 21.908", "N 1.600 0.000 21.940"]}}, "free_path": {"highest_energy_mJ_per_m2": {"r2SCAN": 2549, "PBEsol": 2573, "RPBE": 2155, "LDA": 2755}, "agreement": "The methods agree on the sign. They span 600, or 24% of their mean size.", "its_share_of_the_vector": 0.5, "curve_r2SCAN": {"share_of_the_vector": [0.083, 0.167, 0.25, 0.333, 0.417, 0.5, 0.583, 0.667, 0.75, 0.833, 0.917], "energy_mJ_per_m2": [230, 867, 1704, 2324, 2512, 2549, 2512, 2324, 1704, 867, 230], "restoring_stress_GPa": [16.97, 29.78, 31.07, 15.99, 4.08, 0.0, -4.08, -15.99, -31.06, -29.78, -16.97], "expansion_along_the_normal_ang": [0.01, 0.04, 0.12, 0.34, 0.57, 0.63, 0.57, 0.34, 0.12, 0.04, 0.01], "move_to_the_side_ang": [0.0, 0.0, 0.0, 0.0, 0.0, 0.0, 0.0, 0.0, 0.0, 0.0, 0.0], "shortest_distance_across_the_plane_ang": ["Hf–N 2.29", "N–Hf 2.37", "N–Hf 2.55", "N–Hf 2.87", "Hf–N 3.19", "N–N 3.32", "Hf–N 3.19", "N–Hf 2.87", "N–Hf 2.55", "N–Hf 2.37", "Hf–N 2.29"]}, "at_the_highest_point_r2SCAN": {"on_the_coarser_mesh_mJ_per_m2": 2567, "nearest_inequivalent_atoms": [{"element": "Hf", "height_ang": -1.55, "neighbours_ang": "1 N at 2.183, 4 N at 2.263", "bader_charge_e": 1.97}, {"element": "N", "height_ang": -1.49, "neighbours_ang": "4 Hf at 2.263, 1 Hf at 2.272", "bader_charge_e": -1.94}, {"element": "N", "height_ang": 1.42, "neighbours_ang": "4 Hf at 2.264, 1 Hf at 2.272", "bader_charge_e": -1.94}, {"element": "Hf", "height_ang": 1.49, "neighbours_ang": "1 N at 2.182, 4 N at 2.264", "bader_charge_e": 1.97}, {"element": "N", "height_ang": 3.67, "neighbours_ang": "1 Hf at 2.182, 4 Hf at 2.263, 1 Hf at 2.278", "bader_charge_e": -2.01}, {"element": "Hf", "height_ang": 3.69, "neighbours_ang": "4 N at 2.263, 2 N at 2.272", "bader_charge_e": 1.98}], "cell_ang": [[3.2, 0.0, 0.0], [0.0, 3.2, 0.0], [0.001, -1.6, 23.262]], "atoms_ang": ["Hf 1.152 1.600 1.123", "N -0.448 0.000 1.093", "Hf -0.448 0.000 3.357", "N 1.152 1.600 3.389", "Hf 1.152 1.600 5.634", "N -0.448 0.000 5.614", "Hf -0.448 0.000 7.887", "N 1.152 1.600 7.913", "Hf 1.152 1.600 10.095", "N -0.448 0.000 10.159", "Hf 2.753 1.600 13.130", "N 1.152 0.000 13.066", "Hf 1.153 0.000 15.338", "N 2.753 1.600 15.312", "Hf 2.753 1.600 17.590", "N 1.153 0.000 17.611", "Hf 1.153 0.000 19.868", "N 2.753 1.600 19.835", "Hf 2.753 1.600 22.101", "N 1.153 0.000 22.132"]}}, "perfect_crystal_r2SCAN": {"space_group": "Fm-3m (225)", "unstrained_cell_to_which_the_indices_refer": {"a_ang": 4.526, "b_ang": 4.526, "c_ang": 4.526, "alpha": 90.0, "beta": 90.0, "gamma": 90.0}, "bulk_modulus_at_fixed_shape_and_sites_GPa": 282, "atoms": [{"element": "Hf", "neighbours_ang": "6 N at 2.263", "bader_charge_e": 2.02}, {"element": "N", "neighbours_ang": "6 Hf at 2.263", "bader_charge_e": -2.02}]}, "run_times": ["r²SCAN relaxation of the perfect crystal, in the DFT code (2 atoms): 21 s on 8 vCPUs (AMD EPYC).", "a search of paths of slip on the learned potential PET-MAD (12 atoms): 32 s on 16 vCPUs (Intel Xeon).", "r²SCAN single points of the perfect crystal, in the DFT code (20 atoms): 289 s on 8 vCPUs (Intel Xeon).", "r²SCAN relaxations and single points along a slip, in the DFT code, 3 runs (20 atoms): 930 to 6,039 s each on 16 vCPUs (AMD EPYC 9755, Intel Xeon).", "PBEsol search for the perfect crystal's volume, in the DFT code (2 atoms): 9 s on 8 vCPUs (AMD EPYC).", "PBEsol single points on r²SCAN's structures, in the DFT code (20 atoms): 243 s on 16 vCPUs (AMD EPYC).", "RPBE search for the perfect crystal's volume, in the DFT code (2 atoms): 13 s on 8 vCPUs (AMD EPYC).", "RPBE single points on r²SCAN's structures, in the DFT code (20 atoms): 337 s on 16 vCPUs (Intel Xeon).", "LDA search for the perfect crystal's volume, in the DFT code (2 atoms): 7 s on 8 vCPUs (AMD EPYC).", "LDA single points on r²SCAN's structures, in the DFT code (20 atoms): 449 s on 16 vCPUs (Intel Xeon)."]}